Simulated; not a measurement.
{"formula": "BaPb3Ti4O12", "space_group": "Pmm2", "property": "band gap", "method": {"name": "HSE06, without phonons or spin–orbit coupling, but for the values that name the coupling", "program": "dft", "known_error": "In our tests on 25 oxides of early transition metals to which it gave 2 to 4 eV, HSE06 missed the measured gap, mostly an edge of absorption, by 0.4 eV on average, and was usually too wide."}, "notes": ["Whether the gap is direct is left open, since the calculated cell is nearly 4 copies of a smaller one, whose bands it folds together.", "The change that spin–orbit coupling makes to the gap is from HSE06 made self-consistent with it."], "values": {"band_gap_eV": 3.13, "gap_type": null, "least_direct_gap_eV": null, "band_gap_with_spin_orbit_eV": 3.11}, "structure": {"cell": {"a": 3.892, "b": 15.553, "c": 4.315}, "sites": [["Ba", "1a", 0, 0, 0.0031], ["Pb", "1b", 0, 0.5, 0.0737], ["Pb", "2g", 0, 0.252, 0.0759], ["Ti", "2h", 0.5, 0.1264, 0.5241], ["Ti", "2h", 0.5, 0.3756, 0.5282], ["O", "1c", 0.5, 0, 0.4686], ["O", "1d", 0.5, 0.5, 0.4341], ["O", "2g", 0, 0.1274, 0.4477], ["O", "2g", 0, 0.3759, 0.4362], ["O", "2h", 0.5, 0.126, 0.9339], ["O", "2h", 0.5, 0.2516, 0.433], ["O", "2h", 0.5, 0.3756, 0.9336]], "relaxed_in": "r²SCAN", "starting_structure": "a guess, made by putting other elements into another crystal's structure, and relaxing or resizing it with learned potentials"}, "ground_state": {"method": "r²SCAN", "program": "dft", "energy_above_hull_meV_per_atom": 4, "band_gap_eV": 2.23, "band_gap_with_spin_orbit_eV": 2.21, "magnetic_order": "none"}, "run_times": {"this_property": ["HSE06 single point with band energies, 2 runs (20 atoms): 36 s (18 k-points, bands at 2 k-points) and 68 s (36 k-points, bands at 6 k-points) on 16 vCPUs (Intel Xeon).", "HSE06+SOC single point with band energies (20 atoms, 18 k-points, bands at 2 k-points): 80 s on 32 vCPUs (Intel Xeon).", "Together these used 70 vCPU-minutes."]}}